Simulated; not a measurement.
{"reaction": "Pt(CH3)2(CO) + H2 → PtH2(CH3)2(CO)", "what": "Oxidative addition in the gas: the metal inserts into the H–H bond of H2.", "about": "One reaction of two uncharged molecules in the gas. The first is a precursor for atomic layer or chemical vapour deposition, a fragment of one or the product of its earlier exchanges, and the other a co-reactant, etchant, by-product or radical that it may meet. Such reactions run where doses overlap, and are only analogues of those on a surface. The reaction was listed by rule, so the same pair may react faster in another way, and its molecules may never have been made. Each is taken as a monomer, though some, such as BH3 and many of Al's, dimerise. Formulas show which atoms are joined, and no multiple bonds.", "method": {"program": "PySCF 2.15.1, in Gaussian basis sets with density fitting. Elements beyond Kr have scalar-relativistic core potentials, and lighter ones no relativity.", "search": "The learned potential OrbMol-v2 searched each molecule's shapes, conformers and spins. It sought the path from random guesses with the bonds half made, and by drawing the free molecules together, and followed each saddle down on both sides. Isomers of one complex are taken to interconvert freely.", "structures": "The lowest few forms of each molecule and the lowest path's saddles were relaxed in ωB97X-D3(BJ), in def2-TZVP with def2-SVP on C and H. So were that path's intermediates, and the reactants' complex and the deepest one where the potential binds them by over 34 kJ/mol, in one whole spin. That functional also gave the harmonic vibrations (by finite differences), the dipoles, the Mayer bond orders and the Hirshfeld charges, whose free atoms are spherical, spin-restricted Hartree–Fock ones.", "energies": "Single points on those structures in def2-TZVPD, with no counterpoise correction. ωB97M-V is the main method, and each molecule has the spin that is lowest in it. Open shells are unrestricted, and so is a singlet saddle, pair's complex or molecule with a partly filled d shell, where ωB97X-D3(BJ) finds that lower. Those states were tested for stability only in that functional, from which the others start. The d⁰ molecules of Cr, Ru and Os were tested too, unless a doubt says otherwise, but are taken as open shells only where all four functionals prefer that by 8 kJ/mol or more, since exact exchange favours it. Other singlet molecules are restricted and untested. r²SCAN has no exact exchange, and usually puts barriers too low. Spin–orbit coupling is left out, but for the levels of free O, OH and halogen atoms, which are from separate first-order PBE0 runs in our DFT code.", "CCSD(T)": "On restricted Hartree–Fock orbitals with a frozen core, in def2-TZVPP, plus MP2's change on going to def2-QZVPP. It isn't extrapolated to a complete basis. Transition metals' outer s and p shells, and the d shells of Ga to Br and In to I, are correlated in these valence bases with no counterpoise correction, which overbinds their saddles and complexes (by up to 26 kJ/mol, or 39%, in a few tests in MP2).", "thermal_terms": "Ideal gases at 1 bar, of rigid rotors with unscaled harmonic vibrations, each in one conformer. The entropy of modes under about 100 cm⁻¹ is damped by Grimme's formula. All the methods share these terms."}, "known_errors": ["Against measurements on small molecules, ωB97M-V missed three of our five marks. Its reaction enthalpies are off by 7 kJ/mol on average (8%) in 27 cases with no transition metal, which passed, and by 20 (24%) in 14 with one, which missed. Its 16 rates of abstraction are off threefold on average, which passed. Its 12 other rates are off twentyfold, and their changes between like cases by 106%, which missed. The worst are its only two of transition metals: Ti(NMe2)4 with NH3 is ten million times too slow, for no known reason, and Fe(CO)4 with H2, which changes spin, 20,000 times too fast. Its 20 activation energies are off by 7 kJ/mol (42%), which missed. In that order CCSD(T), which lacks that Ti case, is off by 6%, 16%, elevenfold, eightfold and 21%. Four more cases have no calculated rate. Nearly all the rates are of silanes and germanes, and none is of Mo, W, Ru, Rh or Ir, nor of an exchange between centres, a silylation, an addition to an oxo or a transfer of O.", "In 47 random cases with a rate, most of them small, a separate search from other random starts gave one over ten times higher in 1 (2%), by 300,000 times, and over ten times lower in 2.", "DFT refines only the potential's lowest saddle for a stage, unless that fails. "], "molecules": {"Pt(CH3)2(CO)": {"spin": "singlet", "charges_e": ["Pt +0.26"], "dipole_D": 0.63, "symmetry_number": 1}, "H2": {"spin": "singlet", "reacting_bonds": ["H–H 0.76 Å, order 1.00"], "dipole_D": 0.0, "symmetry_number": 2}, "PtH2(CH3)2(CO)": {"search": "This form is from a further search, which tried other starts in this spin. It's 126 kJ/mol under the first search's in ωB97M-V, from which the path was sought.", "spin": "singlet", "other_spins_over_it_kJ_mol": {"triplet": {"ωB97M-V": 125.8, "PW6B95-D3(BJ)": 120.0, "PBE0-D3(BJ)": 114.8, "r²SCAN-D4": 103.7}}, "reacting_bonds": ["Pt–H 1.64 Å, order 0.80", "Pt–H 1.57 Å, order 0.83"], "charges_e": ["Pt +0.37"], "dipole_D": 1.41, "symmetry_number": 1}}, "the_parted_bond_in_the_product": "H–H 2.16 Å, order 0.04", "reaction_enthalpy_at_298_K_kJ_mol": {"ωB97M-V": 61.4, "PW6B95-D3(BJ)": 75.9, "PBE0-D3(BJ)": 62.4, "r²SCAN-D4": 58.8, "CCSD(T)": 59.6, "range": "17.1 kJ/mol, 27% of their mean size", "signs": "agree"}, "of_which_zero_point_kJ_mol": 17.8, "reaction_entropy_at_298_K_J_mol_K": -108.3, "ωB97M-V_reaction_free_energy_at_1_bar_kJ_mol": {"100 °C": 102.0, "200 °C": 113.5, "300 °C": 125.1, "400 °C": 136.8}, "paths": [{"whole_spin": "singlet", "tries": 240, "path": "None was found, which doesn't show that the reaction is slow."}], "doubts": ["Some of these results are doubtful; see the notes after them."], "notes_on_the_results": {"doubts": ["In ωB97X-D3(BJ) PtH2(CH3)2(CO) has a singlet form at least 166 kJ/mol lower, in which a new C–H bond has formed, so it may not last."]}, "run_times": ["search over shapes, conformers and spins, with the learned potential OrbMol-v2, 3 runs (2 to 13 atoms): 12 to 65 s each on 4 vCPUs (AMD EPYC, Intel Xeon).", "ωB97X-D3(BJ) relaxations and vibrations, and single points in four functionals, in PySCF, 3 runs (11 to 13 atoms): 239 to 947 s each on 8 vCPUs (AMD EPYC, Intel Xeon).", "ωB97X-D3(BJ) relaxations and vibrations, and single points in four functionals, in PySCF (2 atoms): 8 s on 4 vCPUs (AMD EPYC).", "search for a reaction's path, with the learned potential OrbMol-v2, 4 runs (13 atoms): 228 to 728 s each on 16 vCPUs (AMD EPYC).", "ωB97X-D3(BJ) saddle search and vibrations, and single points in four functionals, in PySCF, 2 runs (13 atoms): 2,261 to 2,443 s each on 8 vCPUs (AMD EPYC).", "CCSD(T) in a triple-zeta basis, and MP2 in that and a quadruple-zeta one, in PySCF, 4 runs (11 to 13 atoms): 671 to 7,643 s each on 16 vCPUs (AMD EPYC, Intel Xeon).", "CCSD(T) in a triple-zeta basis, and MP2 in that and a quadruple-zeta one, in PySCF (2 atoms): 4 s on 4 vCPUs (AMD EPYC)."]}